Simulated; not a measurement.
{"material": "P-6m2 WC(11-20) on Pnma Ca₂GeO₄(010)", "family": "metals on semiconductors and insulators", "design": {"substrate": "Ca2GeO4", "film": "WC", "fit": 1}, "method": "One abrupt interface between two stoichiometric slabs in vacuum, at 0 K, with the film strained to the substrate. Indices are on the axes of each space group's standard setting. Each crystal was relaxed beforehand in r²SCAN+rVV10 in VASP. The learned potential PET-MAD ranked its faces and endings, and with D3 chose the arrangement, and but for magnetic metals and some other magnets set the film's thinning and inner displacements and each slab's far face, which DFT holds as they are. r²SCAN+rVV10 in our DFT code (PAW, 480 eV, dipole correction) relaxed up to 6 Å on each side of the interface, and the same atoms of each slab alone, for up to three pairs of endings. The values are those of the pair with the highest work of separation less the cost of its two cuts, which is the potential's less what the bare slabs gain in DFT. Band edges are those of the unstrained bulk crystals in HSE06, plus any spin–orbit shift from r²SCAN in VASP, lined up by the atoms' potentials in each slab's middle, and followed to the interface along any field there.", "check_against_measurements": {"summary": "The barriers were compared with published measurements on 249 pairs, whatever face was measured and with a pair's two barriers related by its measured gap, and were 0.45 eV off for electrons and 0.53 for holes (root mean square), with the largest misses on wide gaps. Their differences between two substrates under one metal beat predicting none, though for electrons only narrowly without the gaps of over 5 eV, but those between two metals on one substrate didn't: they were 0.44 eV off against 0.38, though 70% of those measured at 0.2 eV or more had the right sign. The works were compared with those of 62 pairs, mostly from liquid drops on ceramics or glass and then raised by 28% (the median by which the solid metals' calculated surface energies exceed their liquids' measured surface tensions), and were 0.76 J/m² too high on average, most of all on nitrides, SiC and diamond, and their differences were worse than predicting none (1.04 against 0.54 J/m²). The dipole is unchecked. Where two metals' barriers were calculated to differ by 0.65 eV or more, the measured difference was typically a third of that, so a ranking of metals is the calculation's, and may not hold in real contacts. The 25 electron barriers that were calculated at 0.6 eV or less, with 1.5 eV or more for holes, were 0.5 eV too low on average. About a fifth of the library was added after this comparison: most of its magnets, ordered alloys and semimetals, every crystal of over 24 atoms, and those with Pr, Nd or a noble gas. Eleven electron barriers with those metals, seven of them Cr's, were then 0.77 eV off, or 0.43 without Cr on BN, which was 2.2 eV too low. Three more were stopped unfinished.", "properties": {"electron barrier": {"bar": "missed, with an error in a change of substrate of 0.63 eV, against a bar of 0.40 and 1.31 for predicting no change", "least_change_taken_as_resolved": "0.65 eV"}, "hole barrier": {"bar": "missed, with an error in a change of substrate of 0.80 eV, against a bar of 0.40 and 1.71 for predicting no change", "least_change_taken_as_resolved": "0.8 eV"}}, "failed": {"a barrier's change between two metals on one substrate": "an error of 0.44 eV, against a bar of 0.40 and 0.38 for predicting no change", "work of separation": "an error in a change of 1.04 J/m², against a bar of 0.45 and 0.54 for predicting no change"}}, "known_limit": "Against measurements of liquid metals on crystals with a gap, this method's works of separation did worse than predicting no change. They are those of ideal, clean faces, and can be many times the measured ones, above all on diamond, SiC and nitrides.", "warnings": ["Only those faces of Ca₂GeO₄ that have small cells were tried, so it may have one of lower energy.", "Nothing tests how far the two crystals would react in time, or whether this interface could be grown. Other faces, endings or oxygen contents can give very different values."], "caution": "Some of these results are doubtful; see the notes after them.", "substrate": {"formula": "Ca2GeO4", "space_group": "Pnma", "lattice_lengths_A": [11.354, 6.769, 5.237], "face": "(010)", "cells_in_the_ending": 1, "outer_planes_before_relaxing": "CaO₂, Ca₂Ge₂O₄ at 1.7 Å (the cut goes through a plane of Ca₂O₄, and leaves it partly filled, with CaO₂)", "on_the_relaxed_bare_face": "each element's outermost atom lies at a depth of 0.0 Å for O, 0.0 Å for Ca and 1.4 Å for Ge", "hse06_gap_eV": 5.45, "r2scan_rvv10_gap_without_spin_orbit_coupling_eV": 4.23, "spin_orbit_coupling_included": true, "bare_ionisation_energy_eV": 6.72, "bare_electron_affinity_eV": 1.27}, "film": {"formula": "WC", "space_group": "P-6m2", "lattice_lengths_A": [2.905, 2.905, 2.833], "face": "(11-20)", "cells_in_the_ending": 1, "outer_planes_before_relaxing": "WC, WC at 1.5 Å, WC at 2.9 Å", "on_the_relaxed_bare_face": "each element's outermost atom lies at a depth of 0.0 Å for W and 0.1 Å for C", "note": "The lattice lengths are the unstrained crystal's, and the bare levels the strained film's.", "bare_work_function_eV": 4.85}, "fit": "4 cells of WC(11-20) on 1 of Ca₂GeO₄(010), with [1-100] along [001], in 59.5 Å² and 148 atoms; the film is strained by +4.1% and +0.2% in the plane and −1.1% along its normal", "values": {"electron_barrier_eV": 0.97, "hole_barrier_eV": 4.48, "work_of_separation_J_per_m2": 1.69, "shortest_distance_across_A": 2.06, "interface_dipole_eV": 2.61}, "standard_errors": {}, "definitions": {"electron_barrier_eV": "The substrate's conduction edge less the Fermi level.", "hole_barrier_eV": "The Fermi level less the substrate's valence edge.", "work_of_separation_J_per_m2": "The energy to part the interface into two relaxed slabs, with the film still strained.", "shortest_distance_across_A": "The shortest distance between an atom of the substrate and one of the film.", "interface_dipole_eV": "How far joining raises the film's levels against the substrate's, from where a common vacuum level puts them."}, "search": ["the learned potential PET-MAD, with D3's dispersion, relaxed 32 placings, and has a work of separation of 1.94 J/m² for this one", "Ca₂GeO₄ ends, before relaxing and in one cell of its face, in CaO₂, Ca₂Ge₂O₄ at 1.7 Å (the cut goes through a plane of Ca₂O₄, and leaves it partly filled, with CaO₂)", "WC ends, before relaxing and in one cell of its face, in WC, WC at 1.5 Å, WC at 2.9 Å"], "other_endings": [], "bonding": "shortest distance across 2.06 Å (W–O, the film's atom first); contacts within 1.17 times their covalent radii and 0.7 Å of both atoms' shortest: W–O 5.0 per nm² at 2.06–2.19 Å, C–Ca 5.0 per nm² at 2.49–2.83 Å, W–Ca 3.4 per nm² at 3.01–3.09 Å", "structure": {"cell_A": [[5.237, 0.0, 0.0], [0.0, 11.354, 0.0], [0.0, 0.0, 44.8]], "symbols": "Ca O O Ca Ca Ge Ge O O O O O O Ca Ca O O Ca Ca Ge Ge O O O O O O Ca Ca O O Ca Ca Ge Ge O O O O O O Ca Ca O O Ca Ca Ge Ge O O O O O O Ca Ca O O Ca Ca Ge Ge O O O O O O Ca Ca O O Ca Ca Ge Ge O O O O O O Ca W C W C W C W C W C W C W C W C W C W C W C W C W C W C W C W C W C W C W C W C W C W C W C W C W C W C W C W C W C W C W C W C", "substrate_atoms": 84, "positions_from_the_learned_potential_A": [[4.99, 0.56, 6.98], [4.71, 2.89, 7.39], [3.81, 9.83, 6.93], [2.7, 2.63, 8.75], [5.11, 8.16, 8.36], [5.04, 4.38, 8.35], [2.89, 10.29, 8.34], [3.56, 0.56, 8.61], [4.4, 6.03, 8.14], [1.52, 4.49, 8.51], [1.13, 10.41, 8.24], [3.62, 9.38, 9.68], [4.14, 3.94, 9.87], [2.71, 5.81, 9.84], [5.2, 11.23, 10.14], [1.4, 1.78, 10.39], [1.08, 7.64, 10.31], [2.65, 8.81, 11.78], [5.23, 3.23, 11.74], [0.38, 6.78, 11.7], [2.24, 1.06, 11.76], [1.51, 10.79, 11.77], [1.18, 5.2, 11.68], [3.87, 6.77, 11.71], [3.98, 1.03, 11.74], [1.13, 7.54, 13.13], [1.49, 1.86, 13.13], [0.0, 0.0, 13.43], [2.62, 5.68, 13.43], [4.11, 3.81, 13.72], [3.75, 9.49, 13.72], [2.58, 2.51, 15.12], [0.04, 8.18, 15.12], [4.88, 4.58, 15.12], [2.98, 10.26, 15.12], [3.73, 0.53, 15.12], [4.13, 6.2, 15.12], [1.39, 4.62, 15.12], [1.23, 10.3, 15.12], [3.75, 9.49, 16.52], [4.11, 3.81, 16.52], [2.62, 5.68, 16.81], [0.0, 0.0, 16.81], [1.49, 1.86, 17.1], [1.13, 7.54, 17.1], [2.66, 8.85, 18.5], [5.2, 3.17, 18.5], [0.36, 6.77, 18.5], [2.26, 1.09, 18.5], [1.51, 10.83, 18.5], [1.11, 5.15, 18.5], [3.85, 6.73, 18.5], [4.0, 1.05, 18.5], [1.13, 7.54, 19.9], [1.49, 1.86, 19.9], [0.0, 0.0, 20.2], [2.62, 5.68, 20.2], [4.11, 3.81, 20.49], [3.75, 9.49, 20.49], [2.65, 2.45, 21.84], [0.05, 8.24, 21.73], [4.89, 4.65, 21.82], [3.03, 10.25, 21.94], [3.83, 0.49, 21.96], [4.16, 6.26, 21.72], [1.39, 4.56, 21.97], [1.28, 10.3, 21.94], [3.73, 9.52, 23.41], [4.07, 4.03, 23.29], [2.7, 5.98, 23.37], [0.11, 11.22, 23.73], [1.6, 1.65, 23.83], [0.94, 7.22, 23.52], [3.14, 9.14, 25.82], [0.23, 3.18, 24.8], [0.3, 7.0, 25.1], [2.51, 1.34, 25.33], [1.78, 11.23, 26.05], [0.96, 5.46, 25.76], [3.78, 6.88, 25.15], [4.19, 1.31, 25.02], [0.94, 8.42, 25.95], [2.0, 2.79, 26.25], [3.16, 4.96, 26.36], [3.41, 11.22, 37.86], [1.94, 1.28, 37.87], [0.93, 11.22, 36.62], [4.45, 1.28, 36.58], [3.56, 11.22, 35.12], [1.8, 1.28, 35.13], [0.93, 11.22, 33.7], [4.42, 1.28, 33.7], [3.54, 11.22, 32.24], [1.81, 1.28, 32.26], [0.94, 11.22, 30.81], [4.44, 1.27, 30.83], [3.57, 11.22, 29.35], [1.84, 1.27, 29.36], [0.84, 11.21, 27.96], [4.64, 1.29, 28.16], [3.41, 2.7, 37.86], [1.94, 4.12, 37.87], [0.93, 2.71, 36.62], [4.45, 4.12, 36.58], [3.56, 2.7, 35.12], [1.8, 4.12, 35.13], [0.93, 2.7, 33.7], [4.42, 4.12, 33.7], [3.55, 2.7, 32.25], [1.81, 4.12, 32.26], [0.95, 2.7, 30.83], [4.43, 4.12, 30.83], [3.57, 2.69, 29.38], [1.81, 4.13, 29.39], [0.87, 2.72, 28.05], [4.57, 4.06, 28.11], [3.41, 5.54, 37.86], [1.94, 6.96, 37.87], [0.93, 5.54, 36.62], [4.45, 6.96, 36.58], [3.56, 5.54, 35.12], [1.8, 6.96, 35.13], [0.93, 5.54, 33.7], [4.42, 6.96, 33.7], [3.54, 5.55, 32.25], [1.8, 6.97, 32.26], [0.93, 5.54, 30.83], [4.41, 6.97, 30.81], [3.53, 5.54, 29.36], [1.75, 6.97, 29.37], [0.77, 5.55, 28.07], [4.49, 6.94, 28.05], [3.41, 8.38, 37.86], [1.94, 9.8, 37.87], [0.93, 8.38, 36.62], [4.45, 9.8, 36.58], [3.56, 8.38, 35.12], [1.8, 9.8, 35.13], [0.93, 8.38, 33.7], [4.42, 9.8, 33.7], [3.54, 8.38, 32.24], [1.8, 9.8, 32.25], [0.92, 8.39, 30.83], [4.41, 9.8, 30.81], [3.52, 8.39, 29.3], [1.78, 9.8, 29.34], [0.76, 8.37, 28.01], [4.54, 9.84, 28.05]], "relaxed_positions_A": [[4.99, 0.56, 6.98], [4.71, 2.89, 7.39], [3.81, 9.83, 6.93], [2.7, 2.63, 8.75], [5.11, 8.16, 8.36], [5.04, 4.38, 8.35], [2.89, 10.29, 8.34], [3.56, 0.56, 8.61], [4.4, 6.03, 8.14], [1.52, 4.49, 8.51], [1.13, 10.41, 8.24], [3.62, 9.38, 9.68], [4.14, 3.94, 9.87], [2.71, 5.81, 9.84], [5.2, 11.23, 10.14], [1.4, 1.78, 10.39], [1.08, 7.64, 10.31], [2.65, 8.81, 11.78], [5.23, 3.23, 11.74], [0.38, 6.78, 11.7], [2.24, 1.06, 11.76], [1.51, 10.79, 11.77], [1.18, 5.2, 11.68], [3.87, 6.77, 11.71], [3.98, 1.03, 11.74], [1.13, 7.54, 13.13], [1.49, 1.86, 13.13], [0.0, 0.0, 13.43], [2.62, 5.68, 13.43], [4.11, 3.81, 13.72], [3.75, 9.49, 13.72], [2.58, 2.51, 15.12], [0.04, 8.18, 15.12], [4.88, 4.58, 15.12], [2.98, 10.26, 15.12], [3.73, 0.53, 15.12], [4.13, 6.2, 15.12], [1.39, 4.62, 15.12], [1.23, 10.3, 15.12], [3.75, 9.49, 16.52], [4.11, 3.81, 16.52], [2.62, 5.68, 16.81], [0.0, 0.0, 16.81], [1.49, 1.86, 17.1], [1.13, 7.54, 17.1], [2.66, 8.85, 18.5], [5.2, 3.17, 18.5], [0.36, 6.77, 18.5], [2.26, 1.09, 18.5], [1.51, 10.83, 18.5], [1.11, 5.15, 18.5], [3.85, 6.73, 18.5], [4.0, 1.05, 18.5], [1.13, 7.54, 19.9], [1.49, 1.86, 19.9], [0.0, 0.0, 20.2], [2.62, 5.68, 20.2], [4.11, 3.81, 20.49], [3.75, 9.49, 20.49], [2.64, 2.43, 21.89], [0.03, 8.24, 21.75], [4.89, 4.63, 21.84], [3.03, 10.27, 21.95], [3.85, 0.5, 21.94], [4.16, 6.24, 21.75], [1.39, 4.55, 21.91], [1.29, 10.32, 21.91], [3.74, 9.52, 23.4], [4.07, 3.94, 23.26], [2.65, 5.88, 23.41], [0.16, 11.16, 23.8], [1.62, 1.61, 23.87], [1.1, 7.43, 23.49], [3.15, 9.02, 25.72], [0.22, 3.14, 24.84], [0.39, 6.94, 25.0], [2.52, 1.25, 25.38], [1.77, 11.12, 26.04], [1.11, 5.32, 25.24], [3.88, 6.8, 25.09], [4.2, 1.24, 25.04], [0.95, 8.31, 26.0], [1.98, 2.66, 26.34], [3.07, 4.98, 26.4], [3.32, 11.04, 37.91], [1.86, 1.1, 37.91], [0.85, 11.04, 36.67], [4.36, 1.1, 36.63], [3.47, 11.04, 35.17], [1.72, 1.1, 35.18], [0.84, 11.04, 33.75], [4.34, 1.11, 33.75], [3.46, 11.04, 32.3], [1.73, 1.1, 32.31], [0.85, 11.04, 30.85], [4.35, 1.1, 30.86], [3.48, 11.05, 29.4], [1.75, 1.1, 29.39], [0.76, 11.03, 27.98], [4.55, 1.12, 28.19], [3.32, 2.52, 37.91], [1.86, 3.94, 37.91], [0.85, 2.53, 36.67], [4.36, 3.94, 36.63], [3.47, 2.53, 35.17], [1.72, 3.94, 35.18], [0.84, 2.53, 33.75], [4.34, 3.94, 33.75], [3.46, 2.52, 32.3], [1.73, 3.94, 32.33], [0.85, 2.52, 30.88], [4.34, 3.94, 30.88], [3.48, 2.51, 29.43], [1.74, 3.92, 29.46], [0.79, 2.57, 28.09], [4.48, 3.91, 28.15], [3.32, 5.36, 37.91], [1.86, 6.78, 37.91], [0.85, 5.36, 36.67], [4.36, 6.78, 36.63], [3.47, 5.36, 35.17], [1.72, 6.78, 35.18], [0.84, 5.36, 33.75], [4.34, 6.78, 33.75], [3.45, 5.37, 32.31], [1.72, 6.79, 32.33], [0.84, 5.37, 30.9], [4.33, 6.8, 30.88], [3.43, 5.36, 29.45], [1.7, 6.81, 29.48], [0.7, 5.39, 28.21], [4.4, 6.78, 28.14], [3.32, 8.2, 37.91], [1.86, 9.62, 37.91], [0.85, 8.2, 36.67], [4.36, 9.62, 36.63], [3.47, 8.2, 35.17], [1.72, 9.62, 35.18], [0.84, 8.2, 33.75], [4.34, 9.62, 33.75], [3.45, 8.21, 32.3], [1.73, 9.63, 32.31], [0.83, 8.21, 30.88], [4.34, 9.63, 30.85], [3.46, 8.22, 29.38], [1.7, 9.63, 29.36], [0.74, 8.11, 28.03], [4.48, 9.67, 28.08]], "largest_force_eV_per_A": 0.069}, "notes_on_the_results": {"warnings": ["Ca₂GeO₄'s bare levels, and so the dipole, are those of its partly filled plane, and may be far from a real surface's. So may the line-up, where the crystals hardly bond."]}, "run_times": ["structure search with the learned potential PET-MAD and D3 (148 atoms): 298 s on 16 vCPUs (AMD EPYC).", "r²SCAN+rVV10 potentials and edges of a bulk crystal in our DFT code (28 atoms): 8 s on 16 vCPUs (AMD EPYC).", "HSE06 band edges of a bulk crystal in our DFT code (28 atoms): 22 s on 60 vCPUs (AMD EPYC).", "r²SCAN+rVV10 relaxation of a slab in our DFT code, 3 runs (64 to 148 atoms): 79 to 1,733 s each on 16 vCPUs (AMD EPYC, Intel Xeon).", "r²SCAN+rVV10 single point of a slab in our DFT code, 3 runs (64 to 148 atoms): 107 to 380 s each on 16 vCPUs (AMD EPYC, Intel Xeon)."]}